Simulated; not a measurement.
{"material": "Fd-3m Y₂Ti₂O₇(110) on Cmcm MgTi₂O₅(001)", "family": "junctions of semiconductors and insulators", "design": {"substrate": "MgTi2O5", "film": "Y2Ti2O7", "fit": 1}, "method": "One abrupt interface between two stoichiometric slabs in vacuum, at 0 K, with the film strained to the substrate. Indices are on the axes of each space group's standard setting. Each crystal was relaxed beforehand in r²SCAN+rVV10 in VASP. The learned potential PET-MAD ranked its faces and endings, and with D3 chose the arrangement, and but for magnetic metals and some other magnets set the film's thinning and inner displacements and each slab's far face, which DFT holds as they are. r²SCAN+rVV10 in our DFT code (PAW, 480 eV, dipole correction) relaxed up to 6 Å on each side of the interface, and the same atoms of each slab alone, for up to three pairs of endings. The values are those of the pair with the highest work of separation less the cost of its two cuts, which is the potential's less what the bare slabs gain in DFT. Band edges are those of the unstrained bulk crystals in HSE06, plus any spin–orbit shift from r²SCAN in VASP, lined up by the atoms' potentials in each slab's middle, and followed to the interface along any field there.", "check_against_measurements": {"summary": "The valence offsets were compared with published measurements on 103 pairs, whatever face was measured, and the conduction offsets on 40, many of them derived from measured gaps. They were 0.91 and 0.93 eV off (root mean square). Half of the valence offsets were within 0.38 eV, but 19 missed by over 1 eV, and the worst by 3.9 eV. Sorted afterwards, those with a face that is said to be made neutral by a partly filled plane, or with a warning of a field, did no better than predicting no change, and those with a gap of over 6 eV were about 1.2 eV off. The work and the dipole are unchecked. About a fifth of the library was added after this comparison: most of its magnets, ordered alloys and semimetals, every crystal of over 24 atoms, and those with Pr, Nd or a noble gas.", "properties": {"valence offset": {"bar": "missed, with a mean error in a change of 0.92 eV, against a bar of 0.35 and 1.76 for predicting no change", "least_change_taken_as_resolved": "0.95 eV"}, "conduction offset": {"bar": "missed, with a mean error in a change of 0.70 eV, against a bar of 0.35 and 1.42 for predicting no change", "least_change_taken_as_resolved": "0.95 eV"}}}, "known_limit": "Our DFT code often warns that a k-mesh, which is shifted off Γ, lacks the crystal's symmetry. For 107 bulk crystals with that warning, the HSE06 gaps were within 0.1 eV of VASP's. Its effect on the slabs is untested.", "warnings": ["Nothing tests how far the two crystals would react in time, or whether this interface could be grown. Other faces, endings or oxygen contents can give very different values."], "caution": "Some of these results are doubtful; see the notes after them.", "substrate": {"formula": "MgTi2O5", "space_group": "Cmcm", "lattice_lengths_A": [3.732, 9.705, 9.969], "face": "(001)", "cells_in_the_ending": 1, "outer_planes_before_relaxing": "O, TiO at 0.5 Å, TiO at 1.8 Å, O at 2.3 Å", "on_the_relaxed_bare_face": "each element's outermost atom lies at a depth of 0.0 Å for O, 0.7 Å for Ti and 3.6 Å for Mg", "hse06_gap_eV": 4.45, "r2scan_rvv10_gap_without_spin_orbit_coupling_eV": 3.23, "spin_orbit_coupling_included": false, "bare_ionisation_energy_eV": 8.08, "bare_electron_affinity_eV": 3.63}, "film": {"formula": "Y2Ti2O7", "space_group": "Fd-3m", "lattice_lengths_A": [10.079, 10.079, 10.079], "face": "(110)", "cells_in_the_ending": 1, "outer_planes_before_relaxing": "O₂, YTi at 0.3 Å, O₂ at 0.6 Å, Y₂Ti₂O₆ at 2.1 Å (the cut goes through a plane of O₄, and leaves it partly filled, with O₂)", "on_the_relaxed_bare_face": "each element's outermost atom lies at a depth of 0.0 Å for O, 0.4 Å for Ti and 0.4 Å for Y", "note": "The lattice lengths are the unstrained crystal's, and the bare levels the strained film's.", "hse06_gap_eV": 4.5, "r2scan_rvv10_gap_without_spin_orbit_coupling_eV": 3.29, "spin_orbit_coupling_included": true, "bare_ionisation_energy_eV": 6.93, "bare_electron_affinity_eV": 2.43}, "fit": "1 cell of Y₂Ti₂O₇(110) on 4 of MgTi₂O₅(001), with [1-10] along [100], in 72.4 Å² and 260 atoms; the film is strained by +4.7% and −3.7% in the plane and −0.2% along its normal", "values": {"valence_offset_eV": 0.12, "conduction_offset_eV": 0.17, "work_of_separation_J_per_m2": 1.36, "shortest_distance_across_A": 1.91, "interface_dipole_eV": -1.03, "alignment": "between types I and II, as the two valence edges are nearly level"}, "standard_errors": {"work_of_separation_J_per_m2": 0.01, "valence_offset_eV": 0.24, "conduction_offset_eV": 0.24, "interface_dipole_eV": 0.68, "shortest_distance_across_A": 0.01}, "definitions": {"valence_offset_eV": "The film's valence edge less the substrate's.", "conduction_offset_eV": "The film's conduction edge less the substrate's.", "work_of_separation_J_per_m2": "The energy to part the interface into two relaxed slabs, with the film still strained.", "shortest_distance_across_A": "The shortest distance between an atom of the substrate and one of the film.", "interface_dipole_eV": "How far joining raises the film's levels against the substrate's, from where a common vacuum level puts them.", "standard_errors": "Rough allowances for tied endings, a field in a slab, charge in r²SCAN's bands or a semimetal's gap on the k-mesh. They aren't statistical, and leave out the method's own error."}, "search": ["the learned potential PET-MAD, with D3's dispersion, relaxed 32 placings of 2 pairs of endings, and has a work of separation of 1.45 J/m² for this one", "MgTi₂O₅ ends, before relaxing and in one cell of its face, in O, TiO at 0.5 Å, TiO at 1.8 Å, O at 2.3 Å", "Y₂Ti₂O₇ ends, before relaxing and in one cell of its face, in O₂, YTi at 0.3 Å, O₂ at 0.6 Å, Y₂Ti₂O₆ at 2.1 Å (the cut goes through a plane of O₄, and leaves it partly filled, with O₂)"], "other_endings": ["in the same DFT with MgTi₂O₅ ending in MgO, O at 1.4 Å, TiO at 1.8 Å, which ranks 0.02 J/m² behind: valence offset −0.36 eV, conduction offset −0.30 eV, dipole +0.33 eV and work of separation 1.35 J/m², with a bare ionisation energy of 6.25 eV for MgTi₂O₅ and Ti–O nearest across (its joined cell's furthest atom, of O, moved 0.59 Å)", "another pair of endings ties with the first, in this ranking or in the potential's alone, so its values could have come first"], "bonding": "shortest distance across 1.91 Å (O–Ti, the film's atom first); contacts within 1.17 times their covalent radii and 0.7 Å of both atoms' shortest: O–Ti 2.8 per nm² at 1.91–1.92 Å, Ti–O 1.4 per nm² at 2.02 Å, Y–O 2.8 per nm² at 2.14–2.62 Å", "structure": {"cell_A": [[-7.463, 0.0, 0.0], [0.0, -9.705, 0.0], [0.0, 0.0, 56.0]], "symbols": "Mg O O Ti O O Ti O Mg O O Ti O O Ti O Mg O O Ti O O Ti O Mg O O Ti O O Ti O Mg O O Ti O O Ti O Mg O O Ti O O Ti O Mg O O Ti O O Ti O Mg O O Ti O O Ti O Mg O O Ti O O Ti O Mg O O Ti O O Ti O Mg O O Ti O O Ti O Mg O O Ti O O Ti O Mg O O Ti O O Ti O Mg O O Ti O O Ti O Mg O O Ti O O Ti O Mg O O Ti O O Ti O O O Y Ti O O Y Y Ti Ti O O O O O O O O O O Y Y Ti Ti O O O O Y Y Ti Ti O O O O O O O O O O Y Y Ti Ti O O O O Y Y Ti Ti O O O O O O O O O O Y Y Ti Ti O O O O Y Y Ti Ti O O O O O O O O O O Y Y Ti Ti O O O O Y Y Ti Ti O O O O O O O O O O Y Y Ti Ti O O O O Y Y Ti Ti O O O O O O O O Y Ti O O", "substrate_atoms": 128, "positions_from_the_learned_potential_A": [[-1.87, -2.83, 7.24], [-3.73, -2.23, 7.12], [-1.87, -4.42, 8.33], [-3.73, -1.31, 8.81], [-1.87, -1.78, 8.97], [-3.73, -3.07, 10.14], [-1.86, -3.59, 10.21], [-3.73, -0.45, 10.66], [-3.73, -1.91, 12.02], [-1.87, -2.74, 12.02], [-3.73, -0.46, 13.38], [-1.87, -3.56, 13.84], [-3.73, -3.04, 13.89], [-1.87, -1.81, 15.13], [-3.73, -1.29, 15.17], [-1.87, -4.4, 15.64], [-1.87, -2.95, 17.0], [-3.73, -2.12, 17.0], [-1.87, -4.4, 18.36], [-3.73, -1.29, 18.83], [-1.87, -1.81, 18.87], [-3.73, -3.04, 20.12], [-1.87, -3.56, 20.16], [-3.73, -0.46, 20.63], [-3.73, -1.95, 21.96], [-1.87, -2.76, 21.98], [-3.74, -0.42, 23.31], [-1.87, -3.61, 23.94], [-3.73, -3.04, 23.9], [-1.88, -1.74, 25.14], [-3.73, -1.23, 24.91], [-1.82, -4.41, 25.67], [-0.0, -7.68, 7.24], [-1.86, -7.08, 7.12], [-0.0, -9.27, 8.33], [-1.87, -6.17, 8.81], [-0.0, -6.63, 8.97], [-1.87, -7.93, 10.14], [-7.46, -8.44, 10.21], [-1.87, -5.31, 10.66], [-1.87, -6.76, 12.02], [-7.46, -7.59, 12.02], [-1.87, -5.31, 13.38], [-7.46, -8.41, 13.84], [-1.87, -7.9, 13.89], [-0.0, -6.66, 15.13], [-1.87, -6.15, 15.17], [-0.0, -9.25, 15.64], [-0.0, -7.8, 17.0], [-1.87, -6.97, 17.0], [-0.0, -9.25, 18.36], [-1.87, -6.15, 18.83], [-0.0, -6.66, 18.87], [-1.87, -7.9, 20.12], [-7.46, -8.41, 20.16], [-1.87, -5.31, 20.63], [-1.86, -6.72, 22.01], [-7.46, -7.58, 22.0], [-1.82, -5.29, 23.38], [-0.0, -8.34, 23.84], [-1.84, -7.89, 23.86], [-7.46, -6.75, 25.21], [-1.86, -6.14, 25.27], [-0.03, -9.35, 25.54], [-5.6, -2.83, 7.24], [-7.46, -2.23, 7.12], [-5.6, -4.42, 8.33], [-0.0, -1.31, 8.81], [-5.6, -1.78, 8.97], [-0.0, -3.07, 10.14], [-5.6, -3.59, 10.21], [-7.46, -0.45, 10.66], [0.0, -1.91, 12.02], [-5.6, -2.74, 12.02], [0.0, -0.46, 13.38], [-5.6, -3.56, 13.84], [-0.0, -3.04, 13.89], [-5.6, -1.81, 15.13], [-0.0, -1.29, 15.17], [-5.6, -4.4, 15.64], [-5.6, -2.95, 17.0], [-0.0, -2.12, 17.0], [-5.6, -4.4, 18.36], [-0.0, -1.29, 18.83], [-5.6, -1.81, 18.87], [-0.0, -3.04, 20.12], [-5.6, -3.56, 20.16], [0.0, -0.46, 20.63], [-7.46, -1.97, 21.93], [-5.59, -2.76, 21.98], [-7.46, -0.45, 23.26], [-5.59, -3.61, 23.94], [-0.0, -3.06, 23.85], [-5.59, -1.72, 25.15], [-0.0, -1.33, 24.85], [-5.61, -4.4, 25.67], [-3.73, -7.68, 7.24], [-5.6, -7.08, 7.12], [-3.73, -9.27, 8.33], [-5.6, -6.17, 8.81], [-3.73, -6.63, 8.97], [-5.6, -7.93, 10.14], [-3.73, -8.44, 10.21], [-5.6, -5.31, 10.66], [-5.6, -6.76, 12.02], [-3.73, -7.59, 12.02], [-5.6, -5.31, 13.38], [-3.73, -8.41, 13.84], [-5.6, -7.9, 13.89], [-3.73, -6.66, 15.13], [-5.6, -6.15, 15.17], [-3.73, -9.25, 15.64], [-3.73, -7.8, 17.0], [-5.6, -6.97, 17.0], [-3.73, -9.25, 18.36], [-5.6, -6.15, 18.83], [-3.73, -6.66, 18.87], [-5.6, -7.9, 20.12], [-3.73, -8.41, 20.16], [-5.6, -5.31, 20.63], [-5.61, -6.72, 22.01], [-3.73, -7.56, 21.99], [-5.65, -5.29, 23.38], [-3.73, -8.25, 23.84], [-5.62, -7.9, 23.87], [-3.73, -6.59, 24.9], [-5.58, -6.14, 25.28], [-3.72, -9.17, 25.58], [-6.11, -1.88, 48.88], [-1.63, -2.1, 48.78], [-3.49, -3.54, 48.49], [-7.44, -3.01, 48.51], [-1.51, -4.63, 48.35], [-5.81, -4.45, 48.32], [-1.86, -0.82, 46.85], [-5.63, -0.87, 46.89], [-1.68, -5.52, 46.71], [-5.62, -5.42, 46.75], [-3.73, -2.16, 46.89], [-7.46, -9.43, 46.85], [-7.37, -6.21, 46.74], [-3.65, -5.0, 46.87], [-7.43, -2.58, 46.77], [-3.72, -9.08, 46.96], [-1.55, -4.42, 45.29], [-2.15, -6.98, 45.59], [-5.18, -6.9, 45.56], [-5.8, -4.37, 45.29], [-7.33, -8.01, 45.29], [-3.67, -3.18, 44.99], [-7.43, -3.11, 44.9], [-3.71, -8.19, 45.37], [-5.96, -1.97, 44.74], [-5.23, -9.28, 44.77], [-2.26, -9.32, 44.75], [-1.49, -2.0, 44.75], [-5.49, -5.75, 43.29], [-1.89, -5.77, 43.29], [-5.44, -0.76, 43.29], [-1.7, -0.67, 43.29], [-7.42, -6.85, 43.36], [-3.68, -4.5, 43.27], [-3.73, -1.59, 43.3], [-7.43, -0.0, 43.29], [-3.69, -7.31, 43.32], [-7.42, -4.01, 43.29], [-5.21, -9.26, 41.85], [-5.91, -1.99, 41.85], [-1.48, -1.99, 41.85], [-2.18, -9.26, 41.85], [-3.7, -3.2, 41.53], [-7.43, -8.05, 41.53], [-3.7, -8.05, 41.53], [-7.43, -3.2, 41.53], [-2.18, -6.84, 41.22], [-1.49, -4.41, 41.22], [-5.91, -4.41, 41.22], [-5.22, -6.84, 41.22], [-1.83, -0.77, 39.75], [-5.56, -0.77, 39.75], [-1.83, -5.62, 39.75], [-5.56, -5.63, 39.75], [-3.7, -1.95, 39.75], [-7.43, -9.3, 39.75], [-7.43, -6.4, 39.75], [-3.7, -4.85, 39.75], [-7.43, -2.43, 39.75], [-3.7, -8.81, 39.75], [-1.48, -4.41, 38.29], [-2.18, -6.84, 38.29], [-5.21, -6.84, 38.29], [-5.91, -4.41, 38.29], [-7.43, -8.05, 37.98], [-3.7, -3.2, 37.98], [-7.43, -3.2, 37.98], [-3.7, -8.05, 37.98], [-5.91, -1.99, 37.66], [-5.22, -9.26, 37.66], [-2.18, -9.26, 37.66], [-1.49, -1.99, 37.66], [-5.56, -5.62, 36.2], [-1.83, -5.62, 36.2], [-5.56, -0.77, 36.2], [-1.83, -0.77, 36.2], [-7.43, -6.8, 36.2], [-3.7, -4.45, 36.2], [-3.7, -1.55, 36.2], [-7.43, -9.7, 36.2], [-3.7, -7.28, 36.2], [-7.43, -3.96, 36.2], [-5.21, -9.26, 34.74], [-5.91, -1.99, 34.74], [-1.48, -1.99, 34.74], [-2.18, -9.26, 34.74], [-3.7, -3.2, 34.42], [-7.43, -8.05, 34.42], [-3.7, -8.05, 34.42], [-7.43, -3.2, 34.42], [-2.18, -6.84, 34.11], [-1.49, -4.41, 34.11], [-5.91, -4.41, 34.11], [-5.22, -6.84, 34.11], [-1.77, -0.87, 32.7], [-5.62, -0.89, 32.68], [-1.73, -5.61, 32.68], [-5.43, -5.54, 32.68], [-3.69, -1.98, 32.62], [-7.42, -9.34, 32.69], [-7.45, -6.43, 32.66], [-3.7, -4.86, 32.67], [-7.42, -2.46, 32.65], [-3.69, -8.81, 32.63], [-1.47, -4.45, 31.18], [-2.22, -6.82, 31.19], [-5.19, -6.83, 31.18], [-5.96, -4.47, 31.2], [-7.4, -7.97, 30.99], [-3.65, -3.16, 30.7], [-7.42, -3.36, 30.64], [-3.7, -7.93, 30.97], [-5.89, -2.1, 30.46], [-5.36, -9.24, 30.68], [-2.01, -9.22, 30.67], [-1.48, -2.08, 30.48], [-5.57, -5.64, 29.06], [-1.86, -5.67, 29.06], [-5.48, -0.67, 29.3], [-1.86, -0.66, 29.31], [-7.44, -6.95, 29.12], [-3.7, -4.56, 29.11], [-3.67, -1.37, 29.25], [-7.41, -0.29, 28.95], [-3.69, -7.42, 29.08], [-7.43, -4.17, 29.02], [-5.17, -9.3, 27.77], [-2.21, -9.32, 27.76], [-7.31, -8.28, 27.37], [-3.63, -8.23, 27.38], [-2.08, -6.85, 27.02], [-5.42, -6.83, 27.03]], "relaxed_positions_A": [[-1.87, -2.83, 7.24], [-3.73, -2.23, 7.12], [-1.87, -4.42, 8.33], [-3.73, -1.31, 8.81], [-1.87, -1.78, 8.97], [-3.73, -3.07, 10.14], [-1.86, -3.59, 10.21], [-3.73, -0.45, 10.66], [-3.73, -1.91, 12.02], [-1.87, -2.74, 12.02], [-3.73, -0.46, 13.38], [-1.87, -3.56, 13.84], [-3.73, -3.04, 13.89], [-1.87, -1.81, 15.13], [-3.73, -1.29, 15.17], [-1.87, -4.4, 15.64], [-1.87, -2.95, 17.0], [-3.73, -2.12, 17.0], [-1.87, -4.4, 18.36], [-3.73, -1.29, 18.83], [-1.87, -1.81, 18.87], [-3.73, -3.04, 20.12], [-1.87, -3.56, 20.16], [-3.73, -0.46, 20.63], [-3.73, -1.95, 21.95], [-1.87, -2.77, 21.99], [-3.73, -0.42, 23.3], [-1.87, -3.61, 23.92], [-3.73, -3.04, 23.88], [-1.88, -1.75, 25.1], [-3.73, -1.23, 24.9], [-1.83, -4.41, 25.67], [-0.0, -7.68, 7.24], [-1.86, -7.08, 7.12], [-0.0, -9.27, 8.33], [-1.87, -6.17, 8.81], [-0.0, -6.63, 8.97], [-1.87, -7.93, 10.14], [-7.46, -8.44, 10.21], [-1.87, -5.31, 10.66], [-1.87, -6.76, 12.02], [-7.46, -7.59, 12.02], [-1.87, -5.31, 13.38], [-7.46, -8.41, 13.84], [-1.87, -7.9, 13.89], [0.0, -6.66, 15.13], [-1.87, -6.15, 15.17], [0.0, -9.25, 15.64], [0.0, -7.8, 17.0], [-1.87, -6.97, 17.0], [0.0, -9.25, 18.36], [-1.87, -6.15, 18.83], [0.0, -6.66, 18.87], [-1.87, -7.9, 20.12], [-7.46, -8.41, 20.16], [-1.87, -5.31, 20.63], [-1.86, -6.73, 22.0], [-7.46, -7.59, 22.01], [-1.83, -5.3, 23.38], [-0.0, -8.34, 23.83], [-1.85, -7.89, 23.86], [-7.46, -6.76, 25.22], [-1.86, -6.13, 25.26], [-0.03, -9.36, 25.55], [-5.6, -2.83, 7.24], [-7.46, -2.23, 7.12], [-5.6, -4.42, 8.33], [-0.0, -1.31, 8.81], [-5.6, -1.78, 8.97], [-0.0, -3.07, 10.14], [-5.6, -3.59, 10.21], [-7.46, -0.45, 10.66], [0.0, -1.91, 12.02], [-5.6, -2.74, 12.02], [0.0, -0.46, 13.38], [-5.6, -3.56, 13.84], [0.0, -3.04, 13.89], [-5.6, -1.81, 15.13], [0.0, -1.29, 15.17], [-5.6, -4.4, 15.64], [-5.6, -2.95, 17.0], [0.0, -2.12, 17.0], [-5.6, -4.4, 18.36], [0.0, -1.29, 18.83], [-5.6, -1.81, 18.87], [0.0, -3.04, 20.12], [-5.6, -3.56, 20.16], [0.0, -0.46, 20.63], [-7.46, -1.97, 21.93], [-5.59, -2.77, 21.98], [-7.46, -0.45, 23.25], [-5.59, -3.61, 23.92], [-0.0, -3.06, 23.84], [-5.59, -1.73, 25.11], [-0.0, -1.33, 24.85], [-5.61, -4.4, 25.67], [-3.73, -7.68, 7.24], [-5.6, -7.08, 7.12], [-3.73, -9.27, 8.33], [-5.6, -6.17, 8.81], [-3.73, -6.63, 8.97], [-5.6, -7.93, 10.14], [-3.73, -8.44, 10.21], [-5.6, -5.31, 10.66], [-5.6, -6.76, 12.02], [-3.73, -7.59, 12.02], [-5.6, -5.31, 13.38], [-3.73, -8.41, 13.84], [-5.6, -7.9, 13.89], [-3.73, -6.66, 15.13], [-5.6, -6.15, 15.17], [-3.73, -9.25, 15.64], [-3.73, -7.8, 17.0], [-5.6, -6.97, 17.0], [-3.73, -9.25, 18.36], [-5.6, -6.15, 18.83], [-3.73, -6.66, 18.87], [-5.6, -7.9, 20.12], [-3.73, -8.41, 20.16], [-5.6, -5.31, 20.63], [-5.61, -6.73, 22.0], [-3.73, -7.57, 22.0], [-5.64, -5.3, 23.38], [-3.73, -8.26, 23.83], [-5.61, -7.9, 23.87], [-3.73, -6.61, 24.94], [-5.58, -6.13, 25.27], [-3.72, -9.2, 25.58], [-6.11, -1.88, 48.87], [-1.63, -2.1, 48.77], [-3.49, -3.54, 48.48], [-7.44, -3.01, 48.49], [-1.51, -4.63, 48.34], [-5.82, -4.45, 48.31], [-1.86, -0.82, 46.83], [-5.63, -0.87, 46.87], [-1.68, -5.52, 46.7], [-5.62, -5.42, 46.74], [-3.73, -2.16, 46.88], [-7.46, -9.43, 46.84], [-7.37, -6.21, 46.73], [-3.65, -5.0, 46.86], [-7.43, -2.58, 46.76], [-3.72, -9.08, 46.95], [-1.55, -4.42, 45.27], [-2.15, -6.97, 45.58], [-5.18, -6.9, 45.55], [-5.8, -4.37, 45.28], [-7.33, -8.01, 45.28], [-3.67, -3.18, 44.98], [-7.43, -3.11, 44.89], [-3.71, -8.19, 45.36], [-5.96, -1.97, 44.73], [-5.23, -9.28, 44.76], [-2.26, -9.32, 44.74], [-1.49, -2.0, 44.74], [-5.49, -5.75, 43.28], [-1.89, -5.77, 43.27], [-5.44, -0.76, 43.27], [-1.7, -0.67, 43.28], [-7.42, -6.84, 43.34], [-3.69, -4.49, 43.26], [-3.73, -1.59, 43.29], [-7.43, -0.0, 43.28], [-3.69, -7.31, 43.31], [-7.42, -4.01, 43.28], [-5.21, -9.26, 41.83], [-5.91, -1.99, 41.83], [-1.48, -1.99, 41.83], [-2.18, -9.26, 41.83], [-3.7, -3.2, 41.52], [-7.43, -8.05, 41.52], [-3.7, -8.05, 41.52], [-7.43, -3.2, 41.52], [-2.18, -6.84, 41.2], [-1.49, -4.4, 41.21], [-5.91, -4.41, 41.2], [-5.22, -6.84, 41.21], [-1.83, -0.77, 39.74], [-5.56, -0.77, 39.74], [-1.83, -5.62, 39.74], [-5.56, -5.62, 39.74], [-3.7, -1.94, 39.74], [-7.43, -9.3, 39.74], [-7.43, -6.4, 39.74], [-3.7, -4.85, 39.74], [-7.43, -2.43, 39.74], [-3.7, -8.81, 39.74], [-1.48, -4.41, 38.28], [-2.18, -6.84, 38.28], [-5.22, -6.84, 38.28], [-5.91, -4.41, 38.28], [-7.43, -8.05, 37.96], [-3.7, -3.2, 37.96], [-7.43, -3.2, 37.96], [-3.7, -8.05, 37.96], [-5.91, -1.99, 37.65], [-5.22, -9.26, 37.65], [-2.18, -9.26, 37.65], [-1.49, -1.99, 37.65], [-5.56, -5.62, 36.19], [-1.83, -5.62, 36.19], [-5.56, -0.77, 36.19], [-1.83, -0.77, 36.19], [-7.43, -6.8, 36.19], [-3.7, -4.45, 36.19], [-3.7, -1.55, 36.19], [-7.43, -9.7, 36.19], [-3.7, -7.28, 36.19], [-7.43, -3.96, 36.19], [-5.21, -9.26, 34.72], [-5.91, -1.99, 34.72], [-1.48, -1.99, 34.72], [-2.18, -9.26, 34.72], [-3.7, -3.2, 34.41], [-7.43, -8.05, 34.41], [-3.7, -8.05, 34.41], [-7.43, -3.2, 34.41], [-2.18, -6.84, 34.09], [-1.49, -4.4, 34.1], [-5.91, -4.41, 34.09], [-5.22, -6.84, 34.1], [-1.78, -0.87, 32.68], [-5.63, -0.89, 32.67], [-1.73, -5.61, 32.66], [-5.44, -5.54, 32.66], [-3.69, -1.97, 32.61], [-7.42, -9.34, 32.68], [-7.45, -6.43, 32.65], [-3.7, -4.85, 32.66], [-7.43, -2.45, 32.64], [-3.69, -8.8, 32.62], [-1.47, -4.44, 31.17], [-2.23, -6.81, 31.17], [-5.19, -6.82, 31.17], [-5.96, -4.46, 31.19], [-7.4, -7.98, 30.97], [-3.66, -3.16, 30.7], [-7.42, -3.35, 30.62], [-3.7, -7.92, 30.95], [-5.9, -2.08, 30.47], [-5.35, -9.23, 30.67], [-2.02, -9.22, 30.67], [-1.49, -2.07, 30.49], [-5.56, -5.64, 29.05], [-1.86, -5.68, 29.05], [-5.48, -0.66, 29.29], [-1.86, -0.65, 29.3], [-7.44, -6.93, 29.12], [-3.7, -4.56, 29.11], [-3.68, -1.36, 29.27], [-7.42, -0.26, 28.97], [-3.7, -7.41, 29.07], [-7.43, -4.17, 29.0], [-5.17, -9.29, 27.78], [-2.23, -9.32, 27.77], [-7.32, -8.26, 27.36], [-3.63, -8.22, 27.35], [-2.06, -6.86, 27.02], [-5.42, -6.83, 27.03]], "largest_force_eV_per_A": 0.035}, "notes_on_the_results": {"warnings": ["Y₂Ti₂O₇'s bare levels, and so the dipole, are those of its partly filled plane, and may be far from a real surface's. So may the line-up, where the crystals hardly bond."]}, "run_times": ["structure search with the learned potential PET-MAD and D3 (260 atoms): 755 s on 16 vCPUs (AMD EPYC).", "r²SCAN+rVV10 potentials and edges of a bulk crystal in our DFT code, 2 runs (16 to 22 atoms): 8 to 15 s each on 16 vCPUs (AMD EPYC, Intel Xeon).", "HSE06 band edges of a bulk crystal in our DFT code (16 atoms): 21 s on 16 vCPUs (Intel Xeon).", "HSE06 band edges of a bulk crystal in our DFT code (22 atoms): 8 s on 60 vCPUs (AMD EPYC).", "r²SCAN+rVV10 relaxation of a slab in our DFT code, 5 runs (128 to 260 atoms): 119 to 898 s each on 16 vCPUs (Intel Xeon).", "r²SCAN+rVV10 single point of a slab in our DFT code, 5 runs (128 to 260 atoms): 97 to 659 s each on 16 vCPUs (Intel Xeon)."]}